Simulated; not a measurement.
{"material": "Pnma NiSi(001) on Pm-3m SrTiO₃(100)", "family": "metals on semiconductors and insulators", "design": {"substrate": "SrTiO3", "film": "NiSi", "fit": 1}, "method": "One abrupt interface between two stoichiometric slabs in vacuum, at 0 K, with the film strained to the substrate. Each crystal was relaxed beforehand in r²SCAN+rVV10 in VASP. The learned potential PET-MAD ranked its faces and endings, and with D3 chose the arrangement, and but for a ferromagnet set the film's thinning and inner displacements and each slab's far face, which DFT holds as they are. r²SCAN+rVV10 in our DFT code (PAW, 480 eV, dipole correction) relaxed up to 6 Å on each side of the interface, and the same atoms of each slab alone, for up to three pairs of endings. The values are those of the pair with the highest work of separation less what its two cuts cost in the potential. Band edges are those of the unstrained bulk crystals in HSE06, plus any spin–orbit shift from r²SCAN in VASP, lined up by the atoms' potentials in each slab's middle, and followed to the interface along any field there.", "check_against_measurements": {"summary": "The barriers were compared with published measurements on 249 pairs, whatever face was measured and with a pair's two barriers related by its measured gap, and were 0.45 eV off for electrons and 0.53 for holes (root mean square), with the largest misses on wide gaps. Their differences between two substrates under one metal beat predicting none, though for electrons only narrowly without the gaps of over 5 eV, but those between two metals on one substrate didn't: they were 0.44 eV off against 0.38, though 70% of those measured at 0.2 eV or more had the right sign. The works were compared with those of 62 pairs, mostly from liquid drops on ceramics or glass and then raised by 28% (the median by which the solid metals' calculated surface energies exceed their liquids' measured surface tensions), and were 0.76 J/m² too high on average, most of all on nitrides, SiC and diamond, and their differences were worse than predicting none (1.04 against 0.54 J/m²). The dipole is unchecked. Where two metals' barriers were calculated to differ by 0.65 eV or more, the measured difference was typically a third of that, so a ranking of metals is the calculation's, and may not hold in real contacts. The 25 electron barriers that were calculated at 0.6 eV or less, with 1.5 eV or more for holes, were 0.5 eV too low on average. About a fifth of the library was added after this comparison: most of its magnets, ordered alloys and semimetals, every crystal of over 24 atoms, and those with Pr, Nd or a noble gas. Eleven electron barriers with those metals, seven of them Cr's, were then 0.77 eV off, or 0.43 without Cr on BN, which was 2.2 eV too low. Three more were stopped unfinished.", "properties": {"electron barrier": {"bar": "missed, with an error in a change of substrate of 0.63 eV, against a bar of 0.40 and 1.31 for predicting no change", "least_change_taken_as_resolved": "0.65 eV"}, "hole barrier": {"bar": "missed, with an error in a change of substrate of 0.80 eV, against a bar of 0.40 and 1.71 for predicting no change", "least_change_taken_as_resolved": "0.8 eV"}}, "failed": {"a barrier's change between two metals on one substrate": "an error of 0.44 eV, against a bar of 0.40 and 0.38 for predicting no change", "work of separation": "an error in a change of 1.04 J/m², against a bar of 0.45 and 0.54 for predicting no change"}}, "known_limit": "Against measurements of liquid metals on crystals with a gap, this method's works of separation did worse than predicting no change. They are those of ideal, clean faces, and can be many times the measured ones, above all on diamond, SiC and nitrides. Where a line on other endings gives only their values, their warnings weren't printed. Such an ending may have a field, charge in its bands, next to no gap or rearranged atoms, as about half of those in a test of junctions did.", "warnings": ["Nothing tests whether the two crystals would react, or whether this interface could be grown. Other faces, endings or oxygen contents can give very different values."], "caution": "Some of these results are doubtful; see the notes after them.", "substrate": {"formula": "SrTiO3", "space_group": "Pm-3m", "lattice_lengths_A": [3.902, 3.902, 3.902], "face": "(100)", "cells_in_the_ending": 1, "outer_planes_before_relaxing": "TiO₂, SrO at 2.0 Å", "hse06_gap_eV": 3.34, "spin_orbit_coupling_included": true, "bare_ionisation_energy_eV": 7.16, "bare_electron_affinity_eV": 3.83}, "film": {"formula": "NiSi", "space_group": "Pnma", "lattice_lengths_A": [5.109, 3.329, 5.567], "face": "(001)", "cells_in_the_ending": 1, "outer_planes_before_relaxing": "Si, Ni at 0.6 Å, Ni at 1.3 Å, Si at 1.9 Å", "bare_work_function_eV": 4.44}, "fit": "5 cells of NiSi(001) on 6 of SrTiO₃(100), with [120] along [012], in 91.4 Å² and 250 atoms; the film is strained by +4.9% and +2.5% in the plane and −5.2% along its normal", "values": {"electron_barrier_eV": 0.22, "hole_barrier_eV": 3.12, "work_of_separation_J_per_m2": 1.66, "shortest_distance_across_A": 1.7, "interface_dipole_eV": 0.4}, "standard_errors": {"electron_barrier_eV": 0.2, "hole_barrier_eV": 0.2}, "definitions": {"electron_barrier_eV": "The substrate's conduction edge less the Fermi level.", "hole_barrier_eV": "The Fermi level less the substrate's valence edge.", "work_of_separation_J_per_m2": "The energy to part the interface into two relaxed slabs, with the film still strained.", "shortest_distance_across_A": "The shortest distance between an atom of the substrate and one of the film.", "interface_dipole_eV": "How far joining raises the film's levels against the substrate's, from where a common vacuum level puts them.", "standard_errors": "Rough allowances for tied endings, a field in a slab or charge in r²SCAN's bands. They aren't statistical, and leave out the method's own error."}, "search": ["the learned potential PET-MAD, with D3's dispersion, relaxed 32 placings of 2 pairs of endings, and has a work of separation of 1.80 J/m² for this one", "SrTiO₃ ends, before relaxing and in one cell of its face, in TiO₂, SrO at 2.0 Å", "NiSi ends, before relaxing and in one cell of its face, in Si, Ni at 0.6 Å, Ni at 1.3 Å, Si at 1.9 Å"], "other_endings": ["in the same DFT with SrTiO₃ ending in SrO, TiO₂ at 2.0 Å, which ranks 0.32 J/m² behind: electron barrier 0.30 eV, hole barrier 3.04 eV, dipole +2.89 eV and work of separation 1.35 J/m²"], "bonding": "shortest distance across 1.70 Å (Si–O, the film's atom first); contacts within 1.17 times their covalent radii and 0.7 Å of both atoms' shortest: Si–O 4.4 per nm² at 1.70–1.74 Å, Ni–O 4.4 per nm² at 2.04–2.10 Å, Ni–Ti 6.6 per nm² at 2.64–3.17 Å, Si–Ti 1.1 per nm² at 2.66 Å", "structure": {"cell_A": [[3.902, 7.804, 0.0], [-7.804, 7.804, 0.0], [0.0, 0.0, 44.8]], "symbols": "Sr O Ti O O Sr O Ti O O Sr O Ti O O Sr O Ti O O Sr O Ti O O Sr O Ti O O Sr O Ti O O Sr O Ti O O Sr O Ti O O Sr O Ti O O Sr O Ti O O Sr O Ti O O Sr O Ti O O Sr O Ti O O Sr O Ti O O Sr O Ti O O Sr O Ti O O Sr O Ti O O Sr O Ti O O Sr O Ti O O Sr O Ti O O Sr O Ti O O Sr O Ti O O Sr O Ti O O Sr O Ti O O Sr O Ti O O Sr O Ti O O Sr O Ti O O Sr O Ti O O Sr O Ti O O Si Ni Ni Si Si Ni Ni Si Si Ni Ni Si Si Ni Ni Si Si Ni Ni Si Si Ni Ni Si Si Ni Ni Si Si Ni Ni Si Si Ni Ni Si Si Ni Ni Si Si Ni Ni Si Si Ni Ni Si Si Ni Ni Si Si Ni Ni Si Si Ni Ni Si Si Ni Ni Si Si Ni Ni Si Si Ni Ni Si Si Ni Ni Si Si Ni Ni Si Si Ni Ni Si Si Ni Ni Si Si Ni Ni Si Si Ni Ni Si Si Ni Ni Si", "substrate_atoms": 150, "positions_from_the_learned_potential_A": [[-3.9, 3.9, 7.17], [-1.95, 5.85, 6.97], [-1.95, 5.85, 8.87], [-3.9, 5.85, 8.91], [-1.95, 3.9, 8.91], [-3.9, 3.9, 10.92], [-1.95, 5.85, 10.88], [-1.95, 5.85, 12.81], [-3.9, 5.85, 12.81], [-1.95, 3.9, 12.81], [-3.9, 3.9, 14.76], [-1.95, 5.85, 14.76], [-1.95, 5.85, 16.71], [-3.9, 5.85, 16.71], [-1.95, 3.9, 16.71], [-3.9, 3.9, 18.67], [-1.95, 5.85, 18.67], [-1.96, 5.87, 20.59], [-3.92, 5.86, 20.58], [-1.95, 3.9, 20.67], [-3.92, 3.98, 22.53], [-2.11, 5.98, 22.54], [-1.84, 5.9, 24.43], [-3.92, 6.12, 24.56], [-1.98, 3.93, 24.29], [-3.9, 7.81, 7.17], [-1.95, 9.75, 6.97], [-1.95, 9.76, 8.87], [-3.9, 9.75, 8.91], [-1.95, 7.8, 8.91], [-3.9, 7.8, 10.92], [-1.95, 9.75, 10.88], [-1.95, 9.76, 12.81], [-3.9, 9.76, 12.81], [-1.95, 7.8, 12.81], [-3.9, 7.8, 14.76], [-1.95, 9.76, 14.76], [-1.95, 9.76, 16.71], [-3.9, 9.76, 16.71], [-1.95, 7.8, 16.71], [-3.9, 7.8, 18.67], [-1.95, 9.76, 18.67], [-1.95, 9.76, 20.56], [-3.91, 9.74, 20.6], [-1.93, 7.82, 20.6], [-3.89, 7.8, 22.5], [-2.11, 9.79, 22.63], [-1.81, 9.7, 24.45], [-3.9, 10.0, 24.64], [-1.82, 7.88, 24.61], [-3.9, 11.71, 7.17], [-1.95, 13.65, 6.97], [-5.85, 5.85, 8.87], [-3.9, 13.65, 8.91], [-1.95, 11.7, 8.91], [-3.9, 11.71, 10.92], [-1.95, 13.66, 10.88], [-5.85, 5.85, 12.81], [-3.9, 13.66, 12.81], [-1.95, 11.71, 12.81], [-3.9, 11.71, 14.76], [-5.85, 5.85, 14.76], [-5.85, 5.85, 16.71], [-3.9, 13.66, 16.71], [-1.95, 11.71, 16.71], [-3.9, 11.71, 18.67], [-5.85, 5.85, 18.67], [-1.95, 13.66, 20.57], [-3.9, 13.66, 20.6], [-1.96, 11.69, 20.59], [-3.88, 11.71, 22.49], [-1.97, 13.51, 22.59], [-5.83, 6.0, 24.45], [-3.89, 13.4, 24.65], [-1.55, 11.73, 24.67], [-7.8, 7.81, 7.17], [-5.86, 9.75, 6.97], [-5.85, 9.76, 8.87], [-0.0, 1.95, 8.91], [-5.85, 7.8, 8.91], [-7.8, 7.8, 10.92], [-5.85, 9.75, 10.88], [-5.85, 9.76, 12.81], [0.0, 1.95, 12.81], [-5.85, 7.8, 12.81], [0.0, 0.0, 14.76], [-5.85, 9.76, 14.76], [-5.85, 9.76, 16.71], [0.0, 1.95, 16.71], [-5.85, 7.8, 16.71], [0.0, 0.0, 18.67], [-5.85, 9.76, 18.67], [-5.86, 9.76, 20.56], [0.01, 1.94, 20.58], [-5.86, 7.8, 20.69], [3.87, 7.8, 22.5], [-5.84, 9.87, 22.56], [-5.88, 9.7, 24.41], [-0.04, 1.69, 24.61], [-5.91, 7.83, 24.21], [0.0, 3.9, 7.17], [1.95, 5.85, 6.97], [1.95, 5.85, 8.87], [-0.0, 5.85, 8.91], [-5.85, 11.7, 8.91], [0.0, 3.9, 10.92], [1.95, 5.85, 10.88], [1.95, 5.85, 12.81], [0.0, 5.85, 12.81], [1.95, 3.9, 12.81], [0.0, 3.9, 14.76], [1.95, 5.85, 14.76], [1.95, 5.85, 16.71], [0.0, 5.85, 16.71], [1.95, 3.9, 16.71], [0.0, 3.9, 18.67], [1.95, 5.85, 18.67], [1.96, 5.85, 20.56], [0.0, 5.84, 20.69], [-5.84, 11.71, 20.6], [-0.01, 3.91, 22.49], [2.08, 5.83, 22.64], [1.97, 5.67, 24.51], [-0.06, 5.8, 24.19], [1.64, 3.83, 24.56], [0.0, 7.81, 7.17], [1.95, 9.75, 6.97], [-1.95, 1.95, 8.87], [-0.0, 9.75, 8.91], [1.95, 7.8, 8.91], [0.0, 7.8, 10.92], [1.95, 9.75, 10.88], [-1.95, 1.95, 12.81], [0.0, 9.76, 12.81], [1.95, 7.8, 12.81], [0.0, 7.8, 14.76], [-1.95, 1.95, 14.76], [-1.95, 1.95, 16.71], [0.0, 9.76, 16.71], [1.95, 7.8, 16.71], [0.0, 7.8, 18.67], [-1.95, 1.95, 18.67], [-1.95, 1.95, 20.6], [-0.0, 9.76, 20.7], [1.94, 7.78, 20.61], [0.08, 7.78, 22.55], [-1.79, 1.82, 22.58], [-2.06, 2.15, 24.46], [0.03, 9.76, 24.21], [1.69, 7.66, 24.66], [-0.05, 9.8, 37.83], [-3.04, 4.07, 37.75], [-4.23, 6.45, 37.12], [-1.2, 12.09, 36.78], [-2.69, 3.37, 35.61], [0.37, 8.97, 35.25], [-0.82, 11.34, 34.54], [-3.89, 5.78, 34.07], [-0.04, 9.77, 33.07], [-3.12, 4.23, 32.6], [-4.29, 6.57, 31.91], [-1.21, 12.11, 31.44], [-2.74, 3.44, 30.42], [0.33, 8.98, 29.97], [-0.86, 11.25, 29.32], [-3.93, 5.67, 28.82], [-0.13, 9.66, 27.74], [-3.16, 3.99, 27.44], [-4.22, 6.26, 26.58], [-1.26, 11.94, 26.33], [-6.29, 6.67, 37.83], [-5.38, 8.75, 37.75], [1.23, 3.33, 37.12], [0.36, 1.17, 36.78], [-5.03, 8.05, 35.61], [-1.97, 13.65, 35.25], [-7.06, 8.21, 34.54], [-6.23, 10.47, 34.07], [-6.28, 6.65, 33.07], [-5.46, 8.91, 32.6], [1.18, 3.45, 31.91], [0.35, 1.19, 31.44], [-5.04, 8.1, 30.46], [-1.99, 13.65, 29.93], [-6.96, 8.21, 29.29], [-6.2, 10.5, 28.76], [-6.25, 6.64, 27.7], [-5.61, 8.9, 27.21], [1.52, 3.53, 26.58], [0.11, 1.51, 26.32], [-0.83, 3.55, 37.83], [0.08, 5.63, 37.75], [-1.11, 8.01, 37.12], [-1.98, 5.85, 36.78], [0.43, 4.93, 35.61], [-0.41, 2.72, 35.25], [-1.6, 5.09, 34.54], [-0.77, 7.34, 34.07], [-0.82, 3.53, 33.07], [0.01, 5.79, 32.6], [-1.17, 8.13, 31.91], [-1.99, 5.87, 31.44], [0.43, 5.01, 30.45], [-0.38, 2.81, 29.92], [-1.55, 5.1, 29.25], [-0.72, 7.3, 28.81], [-0.65, 3.64, 27.63], [0.26, 5.87, 27.23], [-1.26, 7.92, 26.63], [-1.98, 5.82, 27.1], [-3.17, 8.23, 37.83], [-2.26, 10.31, 37.75], [-3.45, 12.7, 37.12], [-4.32, 10.53, 36.78], [-1.91, 9.61, 35.61], [-2.75, 7.41, 35.25], [-3.94, 9.77, 34.54], [-3.11, 12.03, 34.07], [-3.16, 8.21, 33.07], [-2.34, 10.47, 32.6], [-3.51, 12.81, 31.91], [-4.33, 10.55, 31.44], [-2.0, 9.63, 30.42], [-2.79, 7.38, 29.93], [-3.98, 9.7, 29.26], [-3.11, 11.99, 28.76], [-3.35, 8.15, 27.69], [-2.3, 10.31, 27.42], [-3.55, 12.79, 26.61], [-4.14, 10.41, 26.31], [2.29, 5.11, 37.83], [3.21, 7.19, 37.75], [2.01, 9.57, 37.12], [1.14, 7.41, 36.78], [-4.25, 14.3, 35.61], [-5.09, 12.09, 35.25], [1.53, 6.65, 34.54], [2.35, 8.9, 34.07], [2.3, 5.09, 33.07], [3.13, 7.35, 32.6], [1.96, 9.69, 31.91], [1.13, 7.43, 31.44], [-4.24, 14.39, 30.43], [-5.07, 12.11, 29.96], [1.55, 6.65, 29.32], [2.44, 8.8, 29.1], [2.39, 5.2, 27.82], [3.2, 7.43, 27.44], [1.98, 9.67, 27.04], [1.18, 7.73, 26.27]], "relaxed_positions_A": [[-3.9, 3.9, 7.17], [-1.95, 5.85, 6.97], [-1.95, 5.85, 8.87], [-3.9, 5.85, 8.91], [-1.95, 3.9, 8.91], [-3.9, 3.9, 10.92], [-1.95, 5.85, 10.88], [-1.95, 5.85, 12.81], [-3.9, 5.85, 12.81], [-1.95, 3.9, 12.81], [-3.9, 3.9, 14.76], [-1.95, 5.85, 14.76], [-1.95, 5.85, 16.71], [-3.9, 5.85, 16.71], [-1.95, 3.9, 16.71], [-3.9, 3.9, 18.67], [-1.95, 5.85, 18.67], [-1.95, 5.87, 20.6], [-3.92, 5.86, 20.57], [-1.95, 3.9, 20.68], [-3.92, 3.97, 22.53], [-2.11, 5.99, 22.55], [-1.84, 5.87, 24.44], [-3.92, 6.12, 24.56], [-1.97, 3.93, 24.26], [-3.9, 7.81, 7.17], [-1.95, 9.75, 6.97], [-1.95, 9.76, 8.87], [-3.9, 9.75, 8.91], [-1.95, 7.8, 8.91], [-3.9, 7.8, 10.92], [-1.95, 9.75, 10.88], [-1.95, 9.76, 12.81], [-3.9, 9.76, 12.81], [-1.95, 7.8, 12.81], [-3.9, 7.8, 14.76], [-1.95, 9.76, 14.76], [-1.95, 9.76, 16.71], [-3.9, 9.76, 16.71], [-1.95, 7.8, 16.71], [-3.9, 7.8, 18.67], [-1.95, 9.76, 18.67], [-1.95, 9.76, 20.59], [-3.91, 9.74, 20.59], [-1.94, 7.82, 20.6], [-3.88, 7.8, 22.51], [-2.12, 9.79, 22.64], [-1.82, 9.7, 24.49], [-3.91, 10.02, 24.65], [-1.81, 7.87, 24.62], [-3.9, 11.71, 7.17], [-1.95, 13.65, 6.97], [-5.85, 5.85, 8.87], [-3.9, 13.65, 8.91], [-1.95, 11.7, 8.91], [-3.9, 11.71, 10.92], [-1.95, 13.66, 10.88], [-5.85, 5.85, 12.81], [-3.9, 13.66, 12.81], [-1.95, 11.71, 12.81], [-3.9, 11.71, 14.76], [-5.85, 5.85, 14.76], [-5.85, 5.85, 16.71], [-3.9, 13.66, 16.71], [-1.95, 11.71, 16.71], [-3.9, 11.71, 18.67], [-5.85, 5.85, 18.67], [-1.95, 13.65, 20.58], [-3.9, 13.66, 20.6], [-1.96, 11.69, 20.59], [-3.89, 11.72, 22.52], [-1.96, 13.49, 22.58], [-5.83, 6.01, 24.43], [-3.88, 13.4, 24.63], [-1.53, 11.74, 24.68], [-7.8, 7.81, 7.17], [-5.86, 9.75, 6.97], [-5.85, 9.76, 8.87], [-0.0, 1.95, 8.91], [-5.85, 7.8, 8.91], [-7.8, 7.8, 10.92], [-5.85, 9.75, 10.88], [-5.85, 9.76, 12.81], [0.0, 1.95, 12.81], [-5.85, 7.8, 12.81], [0.0, 0.0, 14.76], [-5.85, 9.76, 14.76], [-5.85, 9.76, 16.71], [0.0, 1.95, 16.71], [-5.85, 7.8, 16.71], [0.0, 0.0, 18.67], [-5.85, 9.76, 18.67], [-5.85, 9.76, 20.58], [0.01, 1.94, 20.58], [-5.86, 7.8, 20.69], [3.86, 7.78, 22.51], [-5.85, 9.87, 22.56], [-5.88, 9.7, 24.42], [-0.06, 1.69, 24.61], [-5.9, 7.82, 24.16], [0.0, 3.9, 7.17], [1.95, 5.85, 6.97], [1.95, 5.85, 8.87], [-0.0, 5.85, 8.91], [-5.85, 11.7, 8.91], [0.0, 3.9, 10.92], [1.95, 5.85, 10.88], [1.95, 5.85, 12.81], [0.0, 5.85, 12.81], [1.95, 3.9, 12.81], [0.0, 3.9, 14.76], [1.95, 5.85, 14.76], [1.95, 5.85, 16.71], [0.0, 5.85, 16.71], [1.95, 3.9, 16.71], [0.0, 3.9, 18.67], [1.95, 5.85, 18.67], [1.97, 5.84, 20.59], [0.0, 5.84, 20.69], [-5.85, 11.72, 20.59], [-0.0, 3.9, 22.5], [2.09, 5.84, 22.64], [1.95, 5.68, 24.55], [-0.05, 5.8, 24.18], [1.65, 3.82, 24.55], [0.0, 7.81, 7.17], [1.95, 9.75, 6.97], [-1.95, 1.95, 8.87], [-0.0, 9.75, 8.91], [1.95, 7.8, 8.91], [0.0, 7.8, 10.92], [1.95, 9.75, 10.88], [-1.95, 1.95, 12.81], [0.0, 9.76, 12.81], [1.95, 7.8, 12.81], [0.0, 7.8, 14.76], [-1.95, 1.95, 14.76], [-1.95, 1.95, 16.71], [0.0, 9.76, 16.71], [1.95, 7.8, 16.71], [0.0, 7.8, 18.67], [-1.95, 1.95, 18.67], [-1.94, 1.95, 20.62], [-0.0, 9.77, 20.7], [1.93, 7.79, 20.6], [0.06, 7.77, 22.56], [-1.79, 1.82, 22.58], [-2.07, 2.13, 24.46], [0.02, 9.77, 24.21], [1.68, 7.71, 24.66], [-0.05, 9.79, 37.86], [-3.04, 4.07, 37.78], [-4.23, 6.45, 37.15], [-1.2, 12.09, 36.81], [-2.69, 3.37, 35.64], [0.37, 8.97, 35.28], [-0.82, 11.33, 34.57], [-3.89, 5.78, 34.1], [-0.04, 9.77, 33.1], [-3.12, 4.23, 32.63], [-4.29, 6.57, 31.94], [-1.21, 12.11, 31.47], [-2.74, 3.45, 30.43], [0.32, 8.97, 29.98], [-0.86, 11.26, 29.35], [-3.93, 5.69, 28.84], [-0.12, 9.68, 27.75], [-3.17, 4.02, 27.47], [-4.23, 6.27, 26.6], [-1.25, 11.93, 26.35], [-6.29, 6.67, 37.86], [-5.38, 8.75, 37.78], [1.23, 3.33, 37.15], [0.36, 1.17, 36.81], [-5.03, 8.05, 35.64], [-1.97, 13.65, 35.28], [-7.06, 8.21, 34.57], [-6.24, 10.46, 34.1], [-6.28, 6.65, 33.1], [-5.46, 8.91, 32.63], [1.17, 3.45, 31.94], [0.35, 1.19, 31.47], [-5.03, 8.1, 30.49], [-2.01, 13.64, 29.94], [-6.96, 8.21, 29.33], [-6.2, 10.49, 28.77], [-6.26, 6.65, 27.71], [-5.61, 8.89, 27.22], [1.52, 3.52, 26.57], [0.11, 1.52, 26.32], [-0.83, 3.55, 37.86], [0.08, 5.63, 37.78], [-1.11, 8.01, 37.15], [-1.98, 5.85, 36.81], [0.43, 4.93, 35.64], [-0.41, 2.72, 35.28], [-1.6, 5.09, 34.57], [-0.77, 7.34, 34.1], [-0.82, 3.53, 33.1], [0.0, 5.79, 32.63], [-1.17, 8.13, 31.94], [-1.99, 5.87, 31.47], [0.43, 4.99, 30.46], [-0.39, 2.79, 29.91], [-1.56, 5.1, 29.27], [-0.72, 7.3, 28.82], [-0.66, 3.68, 27.62], [0.26, 5.87, 27.23], [-1.22, 7.94, 26.63], [-1.98, 5.84, 27.1], [-3.17, 8.23, 37.86], [-2.26, 10.31, 37.78], [-3.45, 12.7, 37.15], [-4.32, 10.53, 36.81], [-1.91, 9.61, 35.64], [-2.76, 7.41, 35.28], [-3.94, 9.77, 34.57], [-3.11, 12.03, 34.1], [-3.16, 8.21, 33.1], [-2.34, 10.47, 32.63], [-3.51, 12.81, 31.94], [-4.33, 10.55, 31.47], [-1.99, 9.63, 30.45], [-2.78, 7.4, 29.94], [-3.97, 9.71, 29.27], [-3.11, 11.99, 28.75], [-3.34, 8.16, 27.68], [-2.28, 10.3, 27.44], [-3.56, 12.8, 26.6], [-4.13, 10.41, 26.33], [2.29, 5.11, 37.86], [3.2, 7.19, 37.78], [2.01, 9.57, 37.15], [1.14, 7.41, 36.81], [-4.25, 14.3, 35.64], [-5.1, 12.09, 35.28], [1.52, 6.65, 34.57], [2.35, 8.9, 34.1], [2.3, 5.09, 33.1], [3.13, 7.35, 32.63], [1.95, 9.69, 31.94], [1.13, 7.43, 31.47], [-4.24, 14.37, 30.45], [-5.07, 12.1, 29.96], [1.56, 6.64, 29.35], [2.44, 8.77, 29.12], [2.39, 5.22, 27.81], [3.22, 7.46, 27.45], [1.99, 9.7, 27.08], [1.2, 7.74, 26.3]], "largest_force_eV_per_A": 0.03}, "notes_on_the_results": {"warnings": ["The Fermi level has reached r²SCAN's own conduction band, whose carriers hold it back, so the barriers are less sure. The edges are read just behind the relaxed atoms."]}, "run_times": ["structure search with the learned potential PET-MAD and D3 (250 atoms): 574 s on 16 vCPUs (AMD EPYC).", "r²SCAN+rVV10 potentials and edges of a bulk crystal in our DFT code (5 atoms): 4 s on 16 vCPUs (AMD EPYC).", "HSE06 band edges of a bulk crystal in our DFT code (5 atoms): 5 s on 16 vCPUs (Intel Xeon).", "r²SCAN+rVV10 relaxation of a slab in our DFT code, 5 runs (100 to 250 atoms): 70 to 888 s each on 16 vCPUs (AMD EPYC).", "r²SCAN+rVV10 single point of a slab in our DFT code, 2 runs (250 atoms): 360 to 468 s each on 60 vCPUs (AMD EPYC).", "r²SCAN+rVV10 single point of a slab in our DFT code, 3 runs (100 to 150 atoms): 107 to 336 s each on 16 vCPUs (AMD EPYC, Intel Xeon)."]}